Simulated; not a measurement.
{"property": "nucleation of a metal on a surface: a small cluster, flat against heaped", "metal": "Au", "atoms": 5, "substrate": "bare wurtzite ZnO(10-10)", "series": ["Au clusters on bare wurtzite ZnO(10-10), by the number of atoms", "Clusters of 5 atoms on bare wurtzite ZnO(10-10), by the metal", "Clusters of 5 Au atoms, by the substrate"], "slab": "The slab was cut from the bulk crystal, with 4 bilayers, of which the lowest 2 are held. Its back is bare and relaxed. Its cell has 128 atoms.", "method": "Plane-wave PAW DFT, with a dipole correction, a 2×2 k-mesh shifted off Γ and 0.03 eV of Gaussian smearing, from which the energies are extrapolated to none. r²SCAN+rVV10 (cutoff 570 eV) chose the structures. PBEsol (510 eV) and rev-vdW-DF2 (510 eV) relaxed those again wherever they give a value, with no wider search. All are on r²SCAN+rVV10's lattice. In the DFT code each final energy had a search for lower electronic states with collinear spins, which doesn't try every magnetic order. There is no spin–orbit, zero-point or thermal term, and no vibrations were calculated. The free atom is in each method's lowest state, which needn't be the real atom's.", "search": "The learned potentials PET-MAD-S v1.6.0 and PET-OMat-S v1.0.0 (with D3) and a third one relaxed 510 random, grown and altered starts, and any that split or came within 4.3 Å of its periodic image was dropped. r²SCAN+rVV10 at 450 eV on a 1×1 k-mesh shifted off Γ began to relax 21 of their low structures, and went on with 8, of which 3 had the full settings. A potential also chose some of the relaxations' steps, but every structure here ends on DFT's own forces (at most 0.06 eV/Å, or 0.08 in the other relaxed methods).", "definitions": "A cluster is heaped if an atom sits on top of others, or stands over 1.2 Å above one and clearly further from the slab, so an upright one counts. Any other is called flat, and can be tilted, puckered or even three-dimensional. Either may be a saddle. One under which a bond of the slab has parted counts apart, as reacted. Reactions, alloying and defects weren't searched for. But for their difference, the energies are of the lower of flat and heaped, and a positive binding is a gain.", "known_errors": "This method missed our own marks against measurements. In r²SCAN+rVV10, dimers' binding on metals had a median error of 47% (0.09 eV; always guessing the measured median gives 34%), too strong in 6 of 14, with the right sign in 10 of 11 changes over 0.1 eV. Lone atoms' binding, nearly all on metals, had a median error of 26% (0.53 eV; always guessing the measured median gives 15%), too strong in 21 of 26, with the right sign in 48 of 62 changes over 0.1 eV. Whether the flat cluster of six is the lower gave the observed wetting in 50 of 59 pairs, and wrongly said 'wets' in 9 and 'does not wet' in 0, while guessing that metals alone are wetted gets 50. No nitride, silica or passivated face was among these. A search of twice the effort from another seed, on 25 random pairs of this sort, ended over 0.1 eV lower for 8 of 129 structures and as much higher for 1 (by at most 1.2 eV, or 11% of that one's binding against free atoms). It found 6 forms that the first hadn't, and missed 3. With a denser mesh (and a metal one layer thicker) or a wider sheet, the binding per atom of 12 clusters of four against free atoms moved by at most 0.09 eV (2%). Heaped less flat moved by at most 0.11 eV (10% of its mean size), but for one case whose new search missed the lowest heap, by 2.0 eV.", "doubts": ["Some of these results are doubtful; see the notes after them."], "energies_eV": {"heaped less flat, for the whole cluster (positive if flat is lower)": {"r²SCAN+rVV10": 0.1, "PBEsol": 0.09, "rev-vdW-DF2": 0.03}, "binding per atom, against lone adatoms": {"r²SCAN+rVV10": 0.98, "PBEsol": 1.12, "rev-vdW-DF2": 0.94}, "binding of the last atom, against a lone adatom": {"r²SCAN+rVV10": 0.79, "PBEsol": 0.99, "rev-vdW-DF2": 0.75}, "energy per atom over the bulk metal": {"r²SCAN+rVV10": 1.07, "PBEsol": 1.09, "rev-vdW-DF2": 0.95}, "binding per atom, against free atoms": {"r²SCAN+rVV10": 2.75, "PBEsol": 2.65, "rev-vdW-DF2": 2.42}, "binding against two clusters, of 3 and 2 atoms": {"r²SCAN+rVV10": 0.85, "PBEsol": 1.1, "rev-vdW-DF2": 0.77}}, "agreement_on_the_sign": {"heaped less flat, for the whole cluster (positive if flat is lower)": "too close to tell, as a value is within 0.05 eV of zero", "binding per atom, against lone adatoms": "all 3 methods agree"}, "structures_in_r²SCAN+rVV10": {"surface_cell_ang": [[12.9, 0.0], [0.0, 10.39]], "flat": {"shape": "planar", "raised_atoms": 0, "distances_between_neighbours_ang": [2.62, 2.62, 2.69, 2.69, 2.71, 2.84, 2.84], "each_atom's_nearest_in_the_slab_ang": ["O 2.29, Zn 2.54", "Zn 2.79, Zn 2.99", "O 2.17", "Zn 2.79, Zn 2.99", "O 2.29, Zn 2.54"], "heights_over_the_clean_slab's_highest_atom_but_H_ang": [1.7, 2.4, 1.64, 2.4, 1.7], "largest_move_of_a_slab_atom_but_H_ang": 0.38, "bader_charge_e": -0.02, "atoms'_Hirshfeld_moments_muB": [-0.2, -0.1, 0.0, -0.1, -0.2], "moment_of_the_cell_muB": -1.0, "highest_filled_and_lowest_empty_level_on_the_mesh_from_the_vacuum_eV": [-4.76, -4.38], "binding_within_the_cluster_lifted_off_and_frozen_eV": 9.07, "binding_of_that_frozen_cluster_to_the_slab_eV": 4.66, "distance_to_its_periodic_image_ang": 7.2, "atoms_from_its_middle_ang": ["Au -2.84 -0.78 -0.27", "Au -1.36 1.26 0.44", "Au 0.00 -0.94 -0.33", "Au 1.36 1.26 0.44", "Au 2.84 -0.79 -0.27"], "nearest_slab_atoms_ang": ["O 0.00 -2.32 -2.00", "O 3.23 -2.29 -1.95", "O -3.23 -2.29 -1.95", "Zn -3.16 1.09 -1.95", "Zn 3.15 1.09 -1.95", "Zn 0.00 1.15 -2.00", "Zn -1.64 -1.56 -2.87", "Zn 1.63 -1.56 -2.87", "O -1.58 0.39 -2.96", "O 1.57 0.39 -2.96", "Zn 4.86 -1.58 -2.79", "Zn -4.86 -1.58 -2.79", "O 0.00 3.04 -2.03"]}, "heaped": {"shape": "three-dimensional", "raised_atoms": 1, "distances_between_neighbours_ang": [2.54, 2.56, 2.7, 2.73, 2.8, 2.8, 3.06], "each_atom's_nearest_in_the_slab_ang": ["O 2.31, Zn 2.52", "O 2.17, Zn 2.49", "O 4.51", "Zn 2.67", "O 2.08"], "heights_over_the_clean_slab's_highest_atom_but_H_ang": [1.79, 1.62, 4.07, 2.69, 1.86], "largest_move_of_a_slab_atom_but_H_ang": 0.56, "bader_charge_e": -0.07, "atoms'_Hirshfeld_moments_muB": [-0.4, 0.0, -0.1, 0.0, 0.0], "moment_of_the_cell_muB": -1.0, "highest_filled_and_lowest_empty_level_on_the_mesh_from_the_vacuum_eV": [-5.01, -4.4], "binding_within_the_cluster_lifted_off_and_frozen_eV": 8.16, "binding_of_that_frozen_cluster_to_the_slab_eV": 5.46, "distance_to_its_periodic_image_ang": 5.3, "atoms_from_its_middle_ang": ["Au -0.94 1.93 -0.62", "Au -0.83 -3.17 -0.79", "Au 0.42 1.28 1.66", "Au -0.31 -0.92 0.29", "Au 1.66 0.88 -0.54"], "nearest_slab_atoms_ang": ["O 2.26 0.69 -2.52", "O -1.01 -4.66 -2.36", "O -1.02 0.71 -2.57", "Zn -0.99 -1.19 -2.28", "Zn -1.02 3.82 -2.28", "Zn 0.57 -3.86 -3.24", "Zn 2.18 -1.22 -2.71", "Zn 0.60 1.36 -3.39", "Zn -2.60 -3.87 -3.22", "O 0.55 -1.88 -3.39", "Zn -2.69 1.35 -3.30", "O -2.55 -1.90 -3.34"]}}, "lone_adatom": {"binding_against_the_free_atom_eV": {"r²SCAN+rVV10": 1.76, "PBEsol": 1.53, "rev-vdW-DF2": 1.47}, "in_r²SCAN+rVV10": {"each_atom's_nearest_in_the_slab_ang": ["O 2.19"], "heights_over_the_clean_slab's_highest_atom_but_H_ang": [1.65], "largest_move_of_a_slab_atom_but_H_ang": 0.37, "bader_charge_e": -0.04, "atoms'_Hirshfeld_moments_muB": [0.6], "moment_of_the_cell_muB": 1.0, "highest_filled_and_lowest_empty_level_on_the_mesh_from_the_vacuum_eV": [-5.7, -4.54]}}, "free_atom's_unpaired_electrons": {"r²SCAN+rVV10": 1.0, "PBEsol": 1.0, "rev-vdW-DF2": 1.0, "HSE06+D3(BJ)": 1.0}, "bulk_metal_cohesive_energy_eV": {"r²SCAN+rVV10": 3.82, "PBEsol": 3.73, "rev-vdW-DF2": 3.37}, "clean_slab_in_r²SCAN+rVV10": {"band_edges_from_the_vacuum_on_a_2x2_mesh_through_Gamma_eV": [-5.91, -4.65]}, "other_runs": "Those of the lone adatom, the clean slab and the other references are in this pair's record of two atoms, and each smaller cluster's in its own.", "notes_on_the_results": {"doubts": ["With 4 and 5 Au a learned potential gave a lower structure that came too near its periodic image, such as an endless chain, so a larger cell may hold a lower and longer shape."]}, "run_times": ["relaxations with a learned potential, and not DFT, 5 runs (133 atoms): 1 to 12 s each on one shared H100.", "search for a cluster's structures on the learned potential PET-MAD-S v1.6.0 (133 atoms): 714 s on 8 vCPUs (AMD EPYC).", "search for a cluster's structures on the learned potential PET-OMat-S v1.0.0 (133 atoms): 745 s on 8 vCPUs (AMD EPYC).", "r²SCAN+rVV10 points of a first look at a cluster, in the DFT code, 6 runs (133 atoms): 146 to 248 s each on 8 vCPUs (AMD EPYC).", "r²SCAN+rVV10 points of a first look at a cluster (first steps chosen on PET-MAD-S v1.6.0, corrected to them), in the DFT code, 6 runs (133 atoms): 203 to 703 s each on 8 vCPUs (AMD EPYC, AMD EPYC 9755, Intel Xeon).", "r²SCAN+rVV10 points of a first look at a cluster (first steps chosen on PET-OMat-S v1.0.0, corrected to them), in the DFT code, 9 runs (133 atoms): 219 to 783 s each on 8 vCPUs (AMD EPYC, AMD EPYC 9755, Intel Xeon).", "r²SCAN+rVV10 points that relax a cluster (first steps chosen on PET-MAD-S v1.6.0, corrected to them), in the DFT code, 2 runs (133 atoms): 186 to 191 s each on 8 vCPUs (AMD EPYC 9755).", "r²SCAN+rVV10 points that relax a cluster, in the DFT code, 2 runs (133 atoms): 159 to 209 s each on 8 vCPUs (AMD EPYC 9755).", "r²SCAN+rVV10 points that relax a cluster (first steps chosen on PET-OMat-S v1.0.0, corrected to them), in the DFT code, 3 runs (133 atoms): 165 to 1,060 s each on 8 vCPUs (AMD EPYC 9755).", "r²SCAN+rVV10 points that relax a cluster, with the search for lower states (first steps chosen on PET-MAD-S v1.6.0, corrected to them), in the DFT code (133 atoms): 900 s on 16 vCPUs (AMD EPYC).", "r²SCAN+rVV10 points that relax a cluster, with the search for lower states, in the DFT code (133 atoms): 1,048 s on 16 vCPUs (AMD EPYC).", "r²SCAN+rVV10 points that relax a cluster, with the search for lower states (first steps chosen on PET-OMat-S v1.0.0, corrected to them), in the DFT code (133 atoms): 1,444 s on 16 vCPUs (Intel Xeon).", "PBEsol points that relax a cluster, with the search for lower states (first steps chosen on PET-MAD-S v1.6.0, corrected to them), in the DFT code (133 atoms): 542 s on 16 vCPUs (Intel Xeon 6975P-C).", "rev-vdW-DF2 points that relax a cluster, with the search for lower states (first steps chosen on PET-MAD-S v1.6.0, corrected to them), in the DFT code (133 atoms): 797 s on 16 vCPUs (AMD EPYC).", "r²SCAN+rVV10 single points of a cluster lifted off its slab, with the search for lower states, in the DFT code, 2 runs (5 atoms): 82 to 541 s each on 8 vCPUs (AMD EPYC 9755, Intel Xeon).", "PBEsol points that relax a cluster, with the search for lower states (first steps chosen on PET-OMat-S v1.0.0, corrected to them), in the DFT code (133 atoms): 463 s on 16 vCPUs (AMD EPYC).", "rev-vdW-DF2 points that relax a cluster, with the search for lower states (first steps chosen on PET-OMat-S v1.0.0, corrected to them), in the DFT code (133 atoms): 522 s on 16 vCPUs (Intel Xeon)."]}